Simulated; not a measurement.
{"formula": "LaCuAs2", "space_group": "Fmm2", "property": "orbital make-up of the electronic states", "method": {"name": "r²SCAN, with Löwdin's projections of the states", "program": "our DFT code", "known_error": "In our tests on 61 crystals, our DFT code and VASP agreed within 0.05 eV on a centre and 1 point on a share nine times in ten, but another choice of orbitals often changes a share by 10 to 60% of itself, and typically moves a centre by 0.1 eV, or by 0.3 for an early metal's d and 0.7 for a metal's p."}, "notes": ["Our DFT code projects the states on free atoms' orbitals, made orthogonal by Löwdin's method, and our own script averages over energy, so counts and shares are approximate.", "A shell's centre is the mean energy of the middle 80% of its filled states, over all its element's atoms, and its marks are the means around their 10% and 90% points. Its count includes its share of the bonds, so a formally empty shell has one too.", "Energies are from the Fermi level, and states are counted down to −12 eV, or −17 for La 5d, As 4s and As 4p. A shell may have gaps between its marks, so its centre is a mean and needn't be a level. Weight in a distant band can pull a mark far out, and the centre too.", "Densities of states are of both spins, and are converged to about 5%, except beside narrow peaks and in dips. Those at the Fermi level are averaged over about 0.1 eV, so beside a steep edge they take in its tail.", "The rest of the states lies in shells that aren't named, such as most elements' outer s, or in no orbital, as between the atoms. Most metals' empty p shells aren't projected on, so their neighbours' counts and shares take in part of that weight.", "The d shell of La is wide enough to take in part of the neighbours' states, so its weight in the filled states and at the Fermi level can be too high.", "The f shell of La is empty in the free atom, so its count is mixed in from other states, and its weight in the filled states and at the Fermi level depends much on the projection."], "values": {"filled_shells": {"La 5d": {"electrons_per_atom": 2.1, "centre_eV": null, "lower_mark_eV": null, "upper_mark_eV": -0.7}, "La 4f": {"electrons_per_atom": 0.2, "centre_eV": -1.73, "lower_mark_eV": -5.4, "upper_mark_eV": -0.4}, "Cu 3d": {"electrons_per_atom": 9.7, "centre_eV": -2.88, "lower_mark_eV": -4.0, "upper_mark_eV": -1.5}, "As 4s": {"electrons_per_atom": 1.6, "centre_eV": -10.82, "lower_mark_eV": -12.4, "upper_mark_eV": -6.5}, "As 4p": {"electrons_per_atom": 3.7, "centre_eV": -2.98, "lower_mark_eV": -5.6, "upper_mark_eV": -0.8}}, "states_at_the_fermi_level_per_eV_per_atom": 0.17, "mean_states_per_eV_per_atom_in_ranges_from_the_fermi_level": {"−1.5 to 0 eV": 0.61, "−0.3 to 0 eV": 0.2, "0 to 0.3 eV": 0.16, "0 to 1.5 eV": 0.19}, "shares_at_the_fermi_level_percent": {"As 4p": 55, "La 5d": 18, "Cu 3d": 12, "La 4f": 7, "As 4s": 4, "the rest": 3}, "states_at_the_fermi_level_per_eV_per_atom_of_its_element": {"La 5d": 0.12, "La 4f": 0.049, "Cu 3d": 0.086, "As 4s": 0.015, "As 4p": 0.19}}, "structure": {"cell": {"a": 5.695, "b": 20.676, "c": 5.697}, "sites": [["La", "8c", 0, 0.1203, 0], ["Cu", "8b", 0.25, 0.25, 0.249], ["As", "8c", 0, 0.1788, 0.4994], ["As", "8d", 0.2207, 0, 0.2684]], "relaxed_in": "r²SCAN", "starting_structure": "a guess, made by putting other elements into another crystal's structure, and relaxing or resizing it with learned potentials"}, "ground_state": {"method": "r²SCAN", "program": "our DFT code", "energy_above_hull_meV_per_atom": 0, "magnetic_order": "none"}, "notes_on_the_results": {"notes": ["Part of La 5d lies far down, among the s bands, which pull its lower mark down to −9.6 eV, and can pull its centre too, which comes out at −3.05 eV, so neither is given as a value.", "Within 1.5 eV of the Fermi level the density of states, per eV and atom and averaged over about 0.1 eV, is highest (1.01) at −1.45 eV. It stays above half of that from −2.03 to −0.48 eV, which reaches beyond those 1.5 eV. Within 1.5 eV of the Fermi level it is lowest (0.14) at +0.45 eV.", "The remaining notes are on the crystal's structure and ground state.", "An estimate puts this formula's other structure higher. It rests on a stored DFT result in VASP's r²SCAN, shifted by a fit to the scale of our DFT code's r²SCAN. Only the shift depends on a structure that a learned potential relaxed."]}, "run_times": {"this_property": ["Our DFT code, r²SCAN single point with density of states (8 atoms, 9×9×9 k-mesh, 17×17×17 k-mesh for the density of states): 79 s on 16 vCPUs (AMD EPYC)."]}}